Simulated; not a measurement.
{"formula": "Ba6Nb2O11", "space_group": "P1", "property": "orbital make-up of the electronic states", "method": {"name": "r²SCAN, with Löwdin's projections of the states", "program": "our DFT code", "known_error": "In our tests on 61 crystals, our DFT code and VASP agreed within 0.05 eV on a centre and 1 point on a share nine times in ten, but another choice of orbitals often changes a share by 10 to 60% of itself, and typically moves a centre by 0.1 eV, or by 0.3 for an early metal's d and 0.7 for a metal's p."}, "notes": ["Our DFT code projects the states on free atoms' orbitals, made orthogonal by Löwdin's method, and our own script averages over energy, so counts and shares are approximate.", "A shell's centre is the mean energy of the middle 80% of its filled states, over all its element's atoms, and its marks are the means around their 10% and 90% points. Its count includes its share of the bonds, so a formally empty shell has one too.", "What a shell has below the lowest energy that is counted, as in the 2s bands of N, O and F, is left out, so its count can be short.", "Energies are from the valence-band top, and states are counted down to −12 eV, or −17 for Ba 5p. A shell may have gaps between its marks, so its centre is a mean and needn't be a level. Weight in a distant band can pull a mark far out, and the centre too.", "The shares of the highest filled and the lowest empty state are means over any states that are degenerate with them. Those within 0.3 eV can differ, since a flatter band nearby can outweigh that state.", "The rest of the states lies in shells that aren't named, such as most elements' outer s, or in no orbital, as between the atoms. Most metals' empty p shells aren't projected on, so their neighbours' counts and shares take in part of that weight.", "The empty d shell of Ba is projected on for the shares, and not for the counts.", "The d shell of Ba is wide enough to take in part of the neighbours' states, so its weight in the filled states can be too high.", "These states are calculated without spin–orbit coupling, which would split Ba 5p.", "The remaining notes are on the crystal's structure and ground state.", "In a wide-gap oxide of Ti, V, Nb, Ta, Mo or W, the gap in r²SCAN is typically 0 to 15% below the measured edge of absorption, by our tests."], "values": {"filled_shells": {"Ba 5p": {"electrons_per_atom": 5.9, "centre_eV": -10.73, "lower_mark_eV": -11.3, "upper_mark_eV": -9.8}, "Nb 4d": {"electrons_per_atom": 2.6, "centre_eV": -3.0, "lower_mark_eV": -3.7, "upper_mark_eV": -2.4}, "O 2p": {"electrons_per_atom": 5.2, "centre_eV": -1.55, "lower_mark_eV": -3.2, "upper_mark_eV": -0.3}}, "shares_within_0.3_eV_of_the_valence_band_top_percent": {"O 2p": 92, "Ba 5d": 3, "the rest": 4}, "shares_within_0.3_eV_of_the_conduction_band_bottom_percent": {"Nb 4d": 49, "Ba 5d": 33, "O 2p": 12, "the rest": 6}, "shares_of_the_highest_filled_state_percent": {"O 2p": 95, "Ba 5d": 3, "the rest": 2}, "shares_of_the_lowest_empty_state_percent": {"Nb 4d": 53, "Ba 5d": 36, "O 2p": 6, "the rest": 5}}, "structure": {"cell": {"a": 6.188, "b": 6.196, "c": 20.402, "alpha": 91.09, "beta": 97.44, "gamma": 119.54}, "sites": [["Ba", "1a", 0, 0, 0], ["Ba", "1a", 0.0391, 0.4949, 0.6838], ["Ba", "1a", 0.1097, 0.0774, 0.1837], ["Ba", "1a", 0.1797, 0.0384, 0.3732], ["Ba", "1a", 0.2681, 0.6294, 0.8735], ["Ba", "1a", 0.3885, 0.1807, 0.7159], ["Ba", "1a", 0.4752, 0.7615, 0.2161], ["Ba", "1a", 0.5282, 0.7223, 0.4058], ["Ba", "1a", 0.6174, 0.2939, 0.9053], ["Ba", "1a", 0.659, 0.8078, 0.5894], ["Ba", "1a", 0.7249, 0.3666, 0.0888], ["Ba", "1a", 0.9385, 0.4379, 0.5006], ["Nb", "1a", 0.2952, 0.1173, 0.5447], ["Nb", "1a", 0.3641, 0.6821, 0.0447], ["Nb", "1a", 0.7561, 0.3992, 0.2947], ["Nb", "1a", 0.8281, 0.8347, 0.7946], ["O", "1a", 0.0058, 0.5313, 0.3712], ["O", "1a", 0.0275, 0.4567, 0.9885], ["O", "1a", 0.1259, 0.8378, 0.6024], ["O", "1a", 0.1973, 0.9927, 0.8256], ["O", "1a", 0.1991, 0.7991, 0.1048], ["O", "1a", 0.2346, 0.3456, 0.6014], ["O", "1a", 0.3136, 0.4092, 0.1038], ["O", "1a", 0.3648, 0.8955, 0.4895], ["O", "1a", 0.4165, 0.9578, 0.9868], ["O", "1a", 0.4411, 0.4004, 0.2946], ["O", "1a", 0.4591, 0.6219, 0.7634], ["O", "1a", 0.4641, 0.387, 0.4854], ["O", "1a", 0.5226, 0.5571, 0.985], ["O", "1a", 0.5734, 0.0609, 0.3259], ["O", "1a", 0.6245, 0.2343, 0.6042], ["O", "1a", 0.7032, 0.9018, 0.0988], ["O", "1a", 0.7678, 0.9583, 0.8715], ["O", "1a", 0.8066, 0.2653, 0.2181], ["O", "1a", 0.8288, 0.5202, 0.7948], ["O", "1a", 0.8851, 0.738, 0.2636], ["O", "1a", 0.8872, 0.01, 0.7181], ["O", "1a", 0.9589, -0.0014, 0.4858]], "relaxed_in": "r²SCAN", "starting_structure": "a guess, made by putting other elements into another crystal's structure, and relaxing or resizing it with learned potentials"}, "ground_state": {"method": "r²SCAN", "program": "our DFT code", "energy_above_hull_meV_per_atom": 0, "magnetic_order": "none"}, "notes_on_the_results": {"notes": ["The highest energy at which Ba 5p holds most of the states is −10.22 eV, and the next band begins 6.65 eV above that."]}, "run_times": {"this_property": ["Our DFT code, r²SCAN single point with density of states, 2 runs (38 atoms, 75 k-points, 363-point k-mesh for the density of states): 9.9 to 10 min each on 16 vCPUs (AMD EPYC).", "Of these, the runs added for the analysis of the shells (methods run: r²SCAN) used 2.7 vCPU-hours.", "Of these, the runs added for the analysis of the band edges (methods run: r²SCAN) used 2.6 vCPU-hours.", "A calculation may also rest on runs that weren't added for it."]}}